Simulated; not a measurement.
{"series": "Wet etching of SiH(SiH₃)₂–H by HF", "what_changes": "the number of explicit waters", "about": "These values are gathered from the members' own records, and the series may have further members that aren't given here. A pair of members is compared in the methods that have both. The methods disagree on it if two put it in opposite orders, each by more than any stated margin, and it's otherwise too close to tell if one is within that margin. Signs are counted likewise. A percentage is null where the mean size is within the margin. Agreement between methods doesn't show that they're right.", "quantities": [{"quantity": "the free-energy barrier at 25 °C, in kJ/mol, as the largest rise from the separate reactants, their complex or an intermediate", "methods_and_checks": ["Each cluster is a free molecule, whose name gives the bond that breaks after a dash, or as atoms 1 and 2 of its SMILES, and one step's rate isn't a film's etch rate. The functionals' values are def2-TZVPD single points by PySCF 2.15.1, in SMD water unless another continuum is named, on B3LYP-D4's structures, which a learned potential proposed, and with B3LYP-D4's vibrations. Any CCSD(T) is Psi4 1.11's DLPNO, with MP2's correction to the basis limit and ωB97M-V's solvation. The separate reactants are the cluster alone, and the etchant with its waters, each at 1 mol/L but for water, which is pure. Every method's barrier is along the path whose top is the lowest found by ωB97M-V, though it may start from a minimum beside that path, and every method's highest free energy is on that same path, which needn't be the lowest by the other methods. These calculations missed their check against measurements. ωB97M-V's barriers are 13 kJ/mol (17%) off on average for molecules in water, and order 49 of 53 clearly different pairs rightly, but its differences are about as far off as the measured ones are large. Against films' etch rates it's 27 kJ/mol (30%) off for Si, Ge and their compounds, and 44 (54%) too low for metals' oxides. It orders only 24 of 35 clear pairs of films rightly, and wrongly makes nitride faster than silica in dilute HF, and Ge slower than Si in H₂O₂."], "members": [{"member": "no further water molecules", "note": "Direct.", "ωB97M-V": 169.2, "PBE0-D3(BJ)": 168.7, "r²SCAN-D4": 157.4, "LC-ωPBE-D3(BJ)": 171.4, "CCSD(T)": 183.0, "ωB97M-V in C-PCM": 172.4}, {"member": "1 further water molecule", "note": "Direct.", "ωB97M-V": 146.5, "PBE0-D3(BJ)": 143.0, "r²SCAN-D4": 132.8, "LC-ωPBE-D3(BJ)": 153.9, "CCSD(T)": 160.1, "ωB97M-V in C-PCM": 163.9}, {"member": "2 further water molecules", "note": "Associative.", "ωB97M-V": 114.8, "PBE0-D3(BJ)": 115.5, "r²SCAN-D4": 110.8, "LC-ωPBE-D3(BJ)": 123.2, "CCSD(T)": 134.4, "ωB97M-V in C-PCM": 139.7}, {"member": "3 further water molecules", "note": "Associative.", "ωB97M-V": 85.8, "PBE0-D3(BJ)": 84.2, "r²SCAN-D4": 81.2, "LC-ωPBE-D3(BJ)": 89.3, "CCSD(T)": 101.8, "ωB97M-V in C-PCM": 99.0}, {"member": "4 further water molecules", "note": "Associative.", "ωB97M-V": 87.4, "PBE0-D3(BJ)": 83.0, "r²SCAN-D4": 76.0, "LC-ωPBE-D3(BJ)": 89.4, "CCSD(T)": 101.5, "ωB97M-V in C-PCM": 96.3}, {"member": "6 further water molecules", "note": "Associative.", "ωB97M-V": 83.9, "PBE0-D3(BJ)": 80.2, "r²SCAN-D4": 77.0, "LC-ωPBE-D3(BJ)": 87.0, "ωB97M-V in C-PCM": 92.2}], "agreement": {"margin": 4.0, "all methods": {"on_each_member's_sign": {"agree": 6, "disagree": 0}, "on_each_pair's_order": {"agree": 12, "disagree": 0, "too_close_to_tell": 3}}, "PBE0-D3(BJ) against ωB97M-V": {"on_each_member's_sign": {"agree": 6, "disagree": 0}, "on_each_pair's_order": {"agree": 12, "disagree": 0, "too_close_to_tell": 3}, "mean_difference": -2.17, "mean_absolute_difference_as_percent_of_the_mean_size": 2.1, "mean_absolute_difference_in_changes_between_members_as_percent_of_their_mean_size": 5.8}, "r²SCAN-D4 against ωB97M-V": {"on_each_member's_sign": {"agree": 6, "disagree": 0}, "on_each_pair's_order": {"agree": 12, "disagree": 0, "too_close_to_tell": 3}, "mean_difference": -8.73, "mean_absolute_difference_as_percent_of_the_mean_size": 7.6, "mean_absolute_difference_in_changes_between_members_as_percent_of_their_mean_size": 11.7}, "LC-ωPBE-D3(BJ) against ωB97M-V": {"on_each_member's_sign": {"agree": 6, "disagree": 0}, "on_each_pair's_order": {"agree": 12, "disagree": 0, "too_close_to_tell": 3}, "mean_difference": 4.43, "mean_absolute_difference_as_percent_of_the_mean_size": 3.9, "mean_absolute_difference_in_changes_between_members_as_percent_of_their_mean_size": 7.5}, "ωB97M-V in C-PCM against ωB97M-V": {"on_each_member's_sign": {"agree": 6, "disagree": 0}, "on_each_pair's_order": {"agree": 12, "disagree": 0, "too_close_to_tell": 3}, "mean_difference": 12.7, "mean_absolute_difference_as_percent_of_the_mean_size": 11.0, "mean_absolute_difference_in_changes_between_members_as_percent_of_their_mean_size": 22.0}, "CCSD(T) against ωB97M-V": {"on_each_member's_sign": {"agree": 5, "disagree": 0}, "on_each_pair's_order": {"agree": 9, "disagree": 0, "too_close_to_tell": 1}, "mean_difference": 15.4, "mean_absolute_difference_as_percent_of_the_mean_size": 12.8, "mean_absolute_difference_in_changes_between_members_as_percent_of_their_mean_size": 6.3}}}, {"quantity": "the path's highest free energy above the separate reactants at 25 °C, in kJ/mol", "methods_and_checks": ["Each cluster is a free molecule, whose name gives the bond that breaks after a dash, or as atoms 1 and 2 of its SMILES, and one step's rate isn't a film's etch rate. The functionals' values are def2-TZVPD single points by PySCF 2.15.1, in SMD water unless another continuum is named, on B3LYP-D4's structures, which a learned potential proposed, and with B3LYP-D4's vibrations. Any CCSD(T) is Psi4 1.11's DLPNO, with MP2's correction to the basis limit and ωB97M-V's solvation. The separate reactants are the cluster alone, and the etchant with its waters, each at 1 mol/L but for water, which is pure. Every method's barrier is along the path whose top is the lowest found by ωB97M-V, though it may start from a minimum beside that path, and every method's highest free energy is on that same path, which needn't be the lowest by the other methods. These calculations missed their check against measurements. ωB97M-V's barriers are 13 kJ/mol (17%) off on average for molecules in water, and order 49 of 53 clearly different pairs rightly, but its differences are about as far off as the measured ones are large. Against films' etch rates it's 27 kJ/mol (30%) off for Si, Ge and their compounds, and 44 (54%) too low for metals' oxides. It orders only 24 of 35 clear pairs of films rightly, and wrongly makes nitride faster than silica in dilute HF, and Ge slower than Si in H₂O₂."], "members": [{"member": "no further water molecules", "ωB97M-V": 169.2, "PBE0-D3(BJ)": 168.7, "r²SCAN-D4": 157.4, "LC-ωPBE-D3(BJ)": 171.4, "CCSD(T)": 183.0, "ωB97M-V in C-PCM": 172.4}, {"member": "1 further water molecule", "ωB97M-V": 146.5, "PBE0-D3(BJ)": 143.0, "r²SCAN-D4": 132.8, "LC-ωPBE-D3(BJ)": 153.9, "CCSD(T)": 160.1, "ωB97M-V in C-PCM": 163.9}, {"member": "2 further water molecules", "ωB97M-V": 114.8, "PBE0-D3(BJ)": 115.5, "r²SCAN-D4": 110.8, "LC-ωPBE-D3(BJ)": 123.2, "CCSD(T)": 134.4, "ωB97M-V in C-PCM": 139.7}, {"member": "3 further water molecules", "ωB97M-V": 85.8, "PBE0-D3(BJ)": 84.2, "r²SCAN-D4": 81.2, "LC-ωPBE-D3(BJ)": 89.3, "CCSD(T)": 101.8, "ωB97M-V in C-PCM": 99.0}, {"member": "4 further water molecules", "ωB97M-V": 87.4, "PBE0-D3(BJ)": 83.0, "r²SCAN-D4": 76.0, "LC-ωPBE-D3(BJ)": 89.4, "CCSD(T)": 101.5, "ωB97M-V in C-PCM": 96.3}, {"member": "6 further water molecules", "ωB97M-V": 83.9, "PBE0-D3(BJ)": 80.2, "r²SCAN-D4": 77.0, "LC-ωPBE-D3(BJ)": 87.0, "ωB97M-V in C-PCM": 92.2}], "agreement": {"margin": 4.0, "all methods": {"on_each_member's_sign": {"agree": 6, "disagree": 0}, "on_each_pair's_order": {"agree": 12, "disagree": 0, "too_close_to_tell": 3}}, "PBE0-D3(BJ) against ωB97M-V": {"on_each_member's_sign": {"agree": 6, "disagree": 0}, "on_each_pair's_order": {"agree": 12, "disagree": 0, "too_close_to_tell": 3}, "mean_difference": -2.17, "mean_absolute_difference_as_percent_of_the_mean_size": 2.1, "mean_absolute_difference_in_changes_between_members_as_percent_of_their_mean_size": 5.8}, "r²SCAN-D4 against ωB97M-V": {"on_each_member's_sign": {"agree": 6, "disagree": 0}, "on_each_pair's_order": {"agree": 12, "disagree": 0, "too_close_to_tell": 3}, "mean_difference": -8.73, "mean_absolute_difference_as_percent_of_the_mean_size": 7.6, "mean_absolute_difference_in_changes_between_members_as_percent_of_their_mean_size": 11.7}, "LC-ωPBE-D3(BJ) against ωB97M-V": {"on_each_member's_sign": {"agree": 6, "disagree": 0}, "on_each_pair's_order": {"agree": 12, "disagree": 0, "too_close_to_tell": 3}, "mean_difference": 4.43, "mean_absolute_difference_as_percent_of_the_mean_size": 3.9, "mean_absolute_difference_in_changes_between_members_as_percent_of_their_mean_size": 7.5}, "ωB97M-V in C-PCM against ωB97M-V": {"on_each_member's_sign": {"agree": 6, "disagree": 0}, "on_each_pair's_order": {"agree": 12, "disagree": 0, "too_close_to_tell": 3}, "mean_difference": 12.7, "mean_absolute_difference_as_percent_of_the_mean_size": 11.0, "mean_absolute_difference_in_changes_between_members_as_percent_of_their_mean_size": 22.0}, "CCSD(T) against ωB97M-V": {"on_each_member's_sign": {"agree": 5, "disagree": 0}, "on_each_pair's_order": {"agree": 9, "disagree": 0, "too_close_to_tell": 1}, "mean_difference": 15.4, "mean_absolute_difference_as_percent_of_the_mean_size": 12.8, "mean_absolute_difference_in_changes_between_members_as_percent_of_their_mean_size": 6.3}}}]}